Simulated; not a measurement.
{"formula": "Y3AgSnSe7", "space_group": "P6_3", "property": "orbital make-up of the electronic states", "method": {"name": "r²SCAN, with Löwdin's projections of the states", "program": "our DFT code", "known_error": "In our tests on 61 crystals, our DFT code and VASP agreed within 0.05 eV on a centre and 1 point on a share nine times in ten, but another choice of orbitals often changes a share by 10 to 60% of itself, and typically moves a centre by 0.1 eV, or by 0.3 for an early metal's d and 0.7 for a metal's p."}, "notes": ["Our DFT code projects the states on free atoms' orbitals, made orthogonal by Löwdin's method, and our own script averages over energy, so counts and shares are approximate.", "A shell's centre is the mean energy of the middle 80% of its filled states, over all its element's atoms, and its marks are the means around their 10% and 90% points. Its count includes its share of the bonds, so a formally empty shell has one too.", "Energies are from the valence-band top, and states are counted down to −12 eV, or −17 for Y 4d, Sn 5s, Sn 5p and Se 4p. A shell may have gaps between its marks, so its centre is a mean and needn't be a level. Weight in a distant band can pull a mark far out, and the centre too.", "The shares of the highest filled and the lowest empty state are means over any states that are degenerate with them. Those within 0.3 eV can differ, since a flatter band nearby can outweigh that state.", "The rest of the states lies in shells that aren't named, such as most elements' outer s, or in no orbital, as between the atoms. Most metals' empty p shells aren't projected on, so their neighbours' counts and shares take in part of that weight.", "The d shell of Y is wide enough to take in part of the neighbours' states, so its weight in the filled states can be too high.", "These states are calculated without spin–orbit coupling, which would split Se 4p and Sn 5p.", "The remaining notes are on the crystal's structure and ground state.", "r²SCAN puts Cu's and Ag's filled d levels too high, so such a compound's gap is typically 0.6 to 1.1 eV too narrow, and can close."], "caution": "The crystal's structure or ground state is in some doubt; see the notes after the results.", "values": {"filled_shells": {"Ag 4d": {"electrons_per_atom": 9.8, "centre_eV": -3.68, "lower_mark_eV": -4.4, "upper_mark_eV": -1.6}, "Y 4d": {"electrons_per_atom": 1.7, "centre_eV": null, "lower_mark_eV": null, "upper_mark_eV": -0.8}, "Sn 5s": {"electrons_per_atom": 1.3, "centre_eV": -8.01, "lower_mark_eV": -13.5, "upper_mark_eV": -4.9}, "Sn 5p": {"electrons_per_atom": 2.0, "centre_eV": null, "lower_mark_eV": null, "upper_mark_eV": -1.7}, "Se 4p": {"electrons_per_atom": 4.7, "centre_eV": -2.29, "lower_mark_eV": -4.4, "upper_mark_eV": -0.6}}, "shares_within_0.3_eV_of_the_valence_band_top_percent": {"Se 4p": 79, "Ag 4d": 10, "Y 4d": 7, "Sn 5p": 1, "the rest": 3}, "shares_within_0.3_eV_of_the_conduction_band_bottom_percent": {"Se 4p": 41, "Sn 5s": 26, "Y 4d": 21, "Sn 5p": 3, "the rest": 9}, "shares_of_the_highest_filled_state_percent": {"Se 4p": 84, "Ag 4d": 10, "Y 4d": 4, "the rest": 2}, "shares_of_the_lowest_empty_state_percent": {"Se 4p": 37, "Sn 5s": 28, "Y 4d": 21, "Sn 5p": 3, "the rest": 11}}, "structure": {"cell": {"a": 10.281, "c": 6.489}, "sites": [["Ag", "2a", 0, 0, 0], ["Y", "6c", 0.1537, 0.3606, 0.2965], ["Sn", "2b", "1/3", "2/3", 0.7281], ["Se", "2b", "1/3", "2/3", 0.1178], ["Se", "6c", 0.0821, 0.561, 0.5451], ["Se", "6c", 0.124, 0.2747, 0.874]], "relaxed_in": "r²SCAN", "starting_structure": "a guess, made by putting other elements into another crystal's structure, and relaxing or resizing it with learned potentials"}, "ground_state": {"method": "r²SCAN", "program": "our DFT code", "energy_above_hull_meV_per_atom": 46, "magnetic_order": "none"}, "notes_on_the_results": {"notes": ["Part of Y 4d lies far down, among the s bands, which pull its lower mark down to −10.8 eV, and can pull its centre too, which comes out at −3.03 eV, so neither is given as a value.", "Part of Sn 5p lies far down, among the s bands, which pull its lower mark down to −12.7 eV, and can pull its centre too, which comes out at −5.38 eV, so neither is given as a value.", "The remaining notes are on the crystal's structure and ground state.", "The crystal's relaxation moved far from the starting structure."]}, "run_times": {"this_property": ["Our DFT code, r²SCAN single point with density of states (24 atoms, 36 k-points, 441-point k-mesh for the density of states): 2.1 min on 16 vCPUs (Intel Xeon)."]}}